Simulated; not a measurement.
{"series": "Guests on Al's site in Ga7AlAs8 (F-43m)", "what_changes": "the guest", "about": "These values are gathered from the members' own records, and the series may have further members that aren't given here. A pair of members is compared in the methods that have both. The methods disagree on it if two put it in opposite orders, each by more than any stated margin, and it's otherwise too close to tell if one is within that margin. Signs are counted likewise. A percentage is null where the mean size is within the margin. Agreement between methods doesn't show that they're right.", "quantities": [{"quantity": "the donor level, at which it stops being positive, in eV below the conduction-band bottom", "methods_and_checks": ["Each member is one guest atom in a supercell at one k-point, corrected for the cell's size, and usually by a larger cell in r²SCAN, which in narrow gaps has four. With VASP its structures were searched for in PBEsol and relaxed in r²SCAN, with rVV10 where that is named. The hybrids HSE06 and DD-RSH-CAM, in our DFT code, start mainly from those and from each other's, and r²SCAN's levels are set against HSE06's band edges, so the three aren't independent. Spin–orbit coupling is left out. Where an element has several sites, members may be on different ones. A value that isn't settled is left out, and the members' own records have further doubts. On 104 measured levels r²SCAN was 14% of the gap off on average, which passed our mark. It missed on 3d metals on a site and in Ge. On 105 measured levels HSE06 was 13% of the gap off on average, which passed our mark. It missed on 3d metals on a site, on interstitials and in Ge. On 98 measured levels DD-RSH-CAM was 16% of the gap off on average, which passed our mark. It missed on 3d metals on a site, on interstitials, in Ge, on single acceptors, on interstitial hydrogen and on 3d metals. The tests of the method as it's run here weren't blind: the calculation, and our rules for which values count, were refined after results on those cases had been seen, though nothing was fitted to them. In earlier blind tests against measurement, all three passed our mark on hydrogen and missed it on single donors, and r²SCAN passed it on 3d metals and missed it on single acceptors. A level in the gap is never negative, so the tally of signs says nothing here."], "members": [{"member": "Li", "note": "None is counted, though there may be one, in each method."}, {"member": "Be", "note": "None was found in each method."}, {"member": "B", "note": "None was found in each method."}, {"member": "C", "r²SCAN": 0.48, "HSE06": 0.3, "DD-RSH-CAM": 0.57}, {"member": "Na", "note": "None is counted, though there may be one, in each method."}, {"member": "Mg", "note": "None was found in each method."}, {"member": "Si", "note": "A hydrogen-like model gives it in r²SCAN and HSE06. A spread carrier makes it less sure in DD-RSH-CAM.", "r²SCAN": 0.01, "HSE06": 0.0, "DD-RSH-CAM": 0.01}, {"member": "P", "r²SCAN": 0.48, "HSE06": 0.42, "DD-RSH-CAM": 0.64}, {"member": "K", "note": "None was found in r²SCAN and HSE06. None is counted, though there may be one, in DD-RSH-CAM. It has no larger supercell."}, {"member": "Ca", "note": "None was found in r²SCAN and HSE06. It isn't settled in DD-RSH-CAM."}, {"member": "Sc", "note": "None was found in each method."}, {"member": "Ti", "r²SCAN": 0.86, "HSE06": 1.15, "DD-RSH-CAM": 1.5}, {"member": "V", "note": "None was found in each method."}, {"member": "Cr", "note": "It isn't settled in DD-RSH-CAM.", "r²SCAN": 1.15, "HSE06": 1.34}, {"member": "Mn", "note": "None is counted, though there may be one, in each method."}, {"member": "Fe", "note": "None was found in each method."}, {"member": "Co", "note": "None was found in r²SCAN and HSE06. None is counted, though there may be one, in DD-RSH-CAM."}, {"member": "Ni", "note": "None was found in r²SCAN and HSE06. None is counted, though there may be one, in DD-RSH-CAM."}, {"member": "Cu", "note": "None is counted, though there may be one, in each method."}, {"member": "Zn", "note": "None was found in each method."}, {"member": "Ge", "note": "A hydrogen-like model gives it in r²SCAN and HSE06. A spread carrier makes it less sure in DD-RSH-CAM.", "r²SCAN": 0.01, "HSE06": 0.0, "DD-RSH-CAM": 0.02}, {"member": "Sr", "note": "None is counted, though there may be one, in each method."}, {"member": "Y", "note": "None was found in each method."}, {"member": "Zr", "r²SCAN": 0.36, "HSE06": 0.38, "DD-RSH-CAM": 0.56}, {"member": "Nb", "r²SCAN": 1.13, "HSE06": 1.17, "DD-RSH-CAM": 1.39}, {"member": "Mo", "r²SCAN": 0.46, "HSE06": 0.53, "DD-RSH-CAM": 0.76}, {"member": "Ru", "r²SCAN": 0.76, "HSE06": 0.81, "DD-RSH-CAM": 1.04}, {"member": "Rh", "note": "It is (+1/−1) in DD-RSH-CAM.", "r²SCAN": 0.9, "HSE06": 0.98, "DD-RSH-CAM": 1.22}, {"member": "Pd", "note": "None is counted, though there may be one, in r²SCAN.", "HSE06": 1.3, "DD-RSH-CAM": 1.49}, {"member": "Ag", "note": "None is counted, though there may be one, in r²SCAN and HSE06. It isn't settled in DD-RSH-CAM."}, {"member": "Cd", "note": "None was found in each method."}, {"member": "In", "note": "None was found in each method."}, {"member": "Sn", "note": "A hydrogen-like model gives it in each method.", "r²SCAN": 0.01, "HSE06": 0.0, "DD-RSH-CAM": 0.0}, {"member": "Sb", "r²SCAN": 0.26, "HSE06": 0.23, "DD-RSH-CAM": 0.46}, {"member": "Ba", "note": "It isn't settled in r²SCAN.", "HSE06": 1.27, "DD-RSH-CAM": 1.4}, {"member": "La", "note": "None was found in r²SCAN. None is counted, though there may be one, in HSE06 and DD-RSH-CAM."}, {"member": "Ce", "note": "None was found in HSE06 and DD-RSH-CAM.", "r²SCAN": 1.17}, {"member": "Gd", "note": "None was found in each method. Its 4f electrons are held in the core."}, {"member": "Er", "note": "None was found in each method. Its 4f electrons are held in the core."}, {"member": "Hf", "r²SCAN": 0.15, "HSE06": 0.12, "DD-RSH-CAM": 0.32}, {"member": "Ta", "r²SCAN": 0.89, "HSE06": 0.86, "DD-RSH-CAM": 1.08}, {"member": "W", "r²SCAN": 0.54, "HSE06": 0.53, "DD-RSH-CAM": 0.76}, {"member": "Re", "r²SCAN": 1.16, "HSE06": 1.18, "DD-RSH-CAM": 1.38}, {"member": "Ir", "r²SCAN": 0.8, "HSE06": 0.87, "DD-RSH-CAM": 1.05}, {"member": "Pt", "note": "It isn't settled in r²SCAN.", "HSE06": 1.18, "DD-RSH-CAM": 1.37}, {"member": "Au", "note": "None is counted, though there may be one, in r²SCAN and HSE06. It isn't settled in DD-RSH-CAM."}, {"member": "Pb", "r²SCAN": 0.17, "HSE06": 0.04, "DD-RSH-CAM": 0.21}, {"member": "Bi", "r²SCAN": 0.61, "HSE06": 0.57, "DD-RSH-CAM": 0.76}], "agreement": {"margin": 0.05, "all methods": {"on_each_member's_sign": {"agree": 19, "disagree": 0, "too_close_to_tell": 4}, "on_each_pair's_order": {"agree": 215, "disagree": 4, "too_close_to_tell": 31}}, "DD-RSH-CAM against HSE06": {"on_each_member's_sign": {"agree": 18, "disagree": 0, "too_close_to_tell": 4}, "on_each_pair's_order": {"agree": 205, "disagree": 1, "too_close_to_tell": 25}, "mean_difference": 0.186, "mean_absolute_difference_as_percent_of_the_mean_size": 29.5, "mean_absolute_difference_in_changes_between_members_as_percent_of_their_mean_size": 15.8}, "r²SCAN against HSE06": {"on_each_member's_sign": {"agree": 16, "disagree": 0, "too_close_to_tell": 4}, "on_each_pair's_order": {"agree": 164, "disagree": 1, "too_close_to_tell": 25}, "mean_difference": -0.0145, "mean_absolute_difference_as_percent_of_the_mean_size": 11.9, "mean_absolute_difference_in_changes_between_members_as_percent_of_their_mean_size": 20.6}}}, {"quantity": "the acceptor level, at which it turns negative, in eV above the valence-band top", "methods_and_checks": ["Each member is one guest atom in a supercell at one k-point, corrected for the cell's size, and usually by a larger cell in r²SCAN, which in narrow gaps has four. With VASP its structures were searched for in PBEsol and relaxed in r²SCAN, with rVV10 where that is named. The hybrids HSE06 and DD-RSH-CAM, in our DFT code, start mainly from those and from each other's, and r²SCAN's levels are set against HSE06's band edges, so the three aren't independent. Spin–orbit coupling is left out. Where an element has several sites, members may be on different ones. A value that isn't settled is left out, and the members' own records have further doubts. On 104 measured levels r²SCAN was 14% of the gap off on average, which passed our mark. It missed on 3d metals on a site and in Ge. On 105 measured levels HSE06 was 13% of the gap off on average, which passed our mark. It missed on 3d metals on a site, on interstitials and in Ge. On 98 measured levels DD-RSH-CAM was 16% of the gap off on average, which passed our mark. It missed on 3d metals on a site, on interstitials, in Ge, on single acceptors, on interstitial hydrogen and on 3d metals. The tests of the method as it's run here weren't blind: the calculation, and our rules for which values count, were refined after results on those cases had been seen, though nothing was fitted to them. In earlier blind tests against measurement, all three passed our mark on hydrogen and missed it on single donors, and r²SCAN passed it on 3d metals and missed it on single acceptors. A level in the gap is never negative, so the tally of signs says nothing here."], "members": [{"member": "Li", "note": "A hydrogen-like model gives it in r²SCAN. It isn't settled in HSE06 and DD-RSH-CAM.", "r²SCAN": 0.04}, {"member": "Be", "note": "A hydrogen-like model gives it in each method.", "r²SCAN": 0.04, "HSE06": 0.04, "DD-RSH-CAM": 0.04}, {"member": "B", "note": "None was found in each method."}, {"member": "C", "r²SCAN": 1.24, "HSE06": 1.3, "DD-RSH-CAM": 1.4}, {"member": "Na", "note": "A spread carrier makes it less sure in HSE06 and DD-RSH-CAM.", "r²SCAN": 0.29, "HSE06": 0.4, "DD-RSH-CAM": 0.46}, {"member": "Mg", "note": "A hydrogen-like model gives it in each method.", "r²SCAN": 0.04, "HSE06": 0.04, "DD-RSH-CAM": 0.04}, {"member": "Si", "note": "None was found in each method."}, {"member": "P", "note": "None was found in r²SCAN and HSE06.", "DD-RSH-CAM": 1.62}, {"member": "K", "note": "It isn't settled in r²SCAN. It has no larger supercell.", "HSE06": 0.71, "DD-RSH-CAM": 0.75}, {"member": "Ca", "note": "A spread carrier makes it less sure in HSE06 and DD-RSH-CAM.", "r²SCAN": 0.18, "HSE06": 0.28, "DD-RSH-CAM": 0.36}, {"member": "Sc", "note": "None was found in each method."}, {"member": "Ti", "r²SCAN": 1.25, "HSE06": 1.25, "DD-RSH-CAM": 1.23}, {"member": "V", "r²SCAN": 1.41, "HSE06": 1.33, "DD-RSH-CAM": 1.23}, {"member": "Cr", "r²SCAN": 0.88, "HSE06": 0.66, "DD-RSH-CAM": 0.44}, {"member": "Mn", "note": "A spread carrier makes it less sure in HSE06 and DD-RSH-CAM.", "r²SCAN": 0.28, "HSE06": 0.27, "DD-RSH-CAM": 0.27}, {"member": "Fe", "r²SCAN": 0.73, "HSE06": 0.4, "DD-RSH-CAM": 0.42}, {"member": "Co", "note": "A spread carrier makes it less sure in HSE06. It isn't settled in DD-RSH-CAM.", "r²SCAN": 0.21, "HSE06": 0.18}, {"member": "Ni", "note": "It isn't settled in DD-RSH-CAM.", "r²SCAN": 0.5, "HSE06": 0.25}, {"member": "Cu", "note": "A spread carrier makes it less sure in HSE06. It isn't settled in r²SCAN and DD-RSH-CAM.", "HSE06": 0.19}, {"member": "Zn", "note": "A hydrogen-like model gives it in each method.", "r²SCAN": 0.04, "HSE06": 0.04, "DD-RSH-CAM": 0.04}, {"member": "Ge", "note": "None was found in each method."}, {"member": "Sr", "r²SCAN": 0.51, "HSE06": 0.43, "DD-RSH-CAM": 0.49}, {"member": "Y", "note": "None was found in each method."}, {"member": "Zr", "note": "None is counted, though there may be one, in each method."}, {"member": "Nb", "note": "None was found in each method."}, {"member": "Mo", "r²SCAN": 1.09, "HSE06": 1.18, "DD-RSH-CAM": 1.33}, {"member": "Ru", "r²SCAN": 1.3, "HSE06": 1.32, "DD-RSH-CAM": 1.34}, {"member": "Rh", "note": "It is (+1/−1) in DD-RSH-CAM.", "r²SCAN": 0.7, "HSE06": 0.57, "DD-RSH-CAM": 0.49}, {"member": "Pd", "r²SCAN": 0.7, "HSE06": 0.61, "DD-RSH-CAM": 0.62}, {"member": "Ag", "note": "A spread carrier makes it less sure in HSE06 and DD-RSH-CAM. It isn't settled in r²SCAN.", "HSE06": 0.37, "DD-RSH-CAM": 0.55}, {"member": "Cd", "note": "A hydrogen-like model gives it in r²SCAN. A spread carrier makes it less sure in HSE06 and DD-RSH-CAM.", "r²SCAN": 0.04, "HSE06": 0.12, "DD-RSH-CAM": 0.19}, {"member": "In", "note": "None was found in each method."}, {"member": "Sn", "note": "None was found in each method."}, {"member": "Sb", "note": "None is counted, though there may be one, in each method."}, {"member": "Ba", "note": "It rests on a trapped carrier's orbital in r²SCAN.", "r²SCAN": 0.8, "HSE06": 0.73, "DD-RSH-CAM": 0.79}, {"member": "La", "note": "None was found in r²SCAN. None is counted, though there may be one, in HSE06 and DD-RSH-CAM."}, {"member": "Ce", "note": "None was found in each method."}, {"member": "Gd", "note": "None was found in each method. Its 4f electrons are held in the core."}, {"member": "Er", "note": "None was found in each method. Its 4f electrons are held in the core."}, {"member": "Hf", "note": "None was found in each method."}, {"member": "Ta", "note": "None was found in HSE06 and DD-RSH-CAM. None is counted, though there may be one, in r²SCAN."}, {"member": "W", "r²SCAN": 1.3, "HSE06": 1.39, "DD-RSH-CAM": 1.49}, {"member": "Re", "note": "None was found in r²SCAN and HSE06.", "DD-RSH-CAM": 1.6}, {"member": "Ir", "r²SCAN": 0.98, "HSE06": 0.97, "DD-RSH-CAM": 1.0}, {"member": "Pt", "r²SCAN": 0.79, "HSE06": 0.74, "DD-RSH-CAM": 0.77}, {"member": "Au", "note": "A spread carrier makes it less sure in HSE06 and DD-RSH-CAM. It isn't settled in r²SCAN.", "HSE06": 0.45, "DD-RSH-CAM": 0.49}, {"member": "Pb", "note": "None was found in each method."}, {"member": "Bi", "note": "None is counted, though there may be one, in each method."}], "agreement": {"margin": 0.05, "all methods": {"on_each_member's_sign": {"agree": 22, "disagree": 0, "too_close_to_tell": 4}, "on_each_pair's_order": {"agree": 264, "disagree": 16, "too_close_to_tell": 39}}, "DD-RSH-CAM against HSE06": {"on_each_member's_sign": {"agree": 21, "disagree": 0, "too_close_to_tell": 3}, "on_each_pair's_order": {"agree": 238, "disagree": 6, "too_close_to_tell": 32}, "mean_difference": 0.0263, "mean_absolute_difference_as_percent_of_the_mean_size": 9.4, "mean_absolute_difference_in_changes_between_members_as_percent_of_their_mean_size": 16.6}, "r²SCAN against HSE06": {"on_each_member's_sign": {"agree": 19, "disagree": 0, "too_close_to_tell": 4}, "on_each_pair's_order": {"agree": 222, "disagree": 4, "too_close_to_tell": 27}, "mean_difference": 0.0348, "mean_absolute_difference_as_percent_of_the_mean_size": 13.1, "mean_absolute_difference_in_changes_between_members_as_percent_of_their_mean_size": 23.1}}}, {"quantity": "formation energy from the elements at 0 K, with the Fermi level in mid-gap, in eV", "methods_and_checks": ["The guest comes from its element at 0 K, and any atom that it replaces returns to its own, so no compound limits their chemical potentials. The Fermi level is in the middle of HSE06's gap, and each method has its own lowest charge there. The elements have r²SCAN's structures and magnetic orders in each method, but for weak moments and moves worth under 0.05 eV, and any change that r²SCAN found in a larger supercell is added in each. Unless it's noted otherwise, the r²SCAN and rev-vdW-DF2 values are VASP's, shifted by our DFT code's difference from it on single points in r²SCAN. The HSE06 value comes from the same code and supercells as its levels, with no dispersion forces. The rev-vdW-DF2 value comes from single points in VASP on r²SCAN's structures and spins, at each charge within 0.5 eV of the lowest in r²SCAN. HSE06's and rev-vdW-DF2's formation energies haven't been checked against measurements."], "members": [{"member": "Li", "r²SCAN": 1.1, "HSE06": 1.29, "rev-vdW-DF2": 0.92}, {"member": "Be", "r²SCAN": 0.62, "HSE06": 0.65, "rev-vdW-DF2": 0.37}, {"member": "B", "r²SCAN": 2.03, "HSE06": 2.0, "rev-vdW-DF2": 1.66}, {"member": "C", "r²SCAN": 5.26, "HSE06": 5.23, "rev-vdW-DF2": 4.57}, {"member": "Na", "r²SCAN": 2.5, "HSE06": 2.81, "rev-vdW-DF2": 2.53}, {"member": "Mg", "r²SCAN": 0.32, "HSE06": 0.48, "rev-vdW-DF2": 0.38}, {"member": "Si", "r²SCAN": 1.33, "HSE06": 1.26, "rev-vdW-DF2": 1.18}, {"member": "P", "r²SCAN": 3.05, "HSE06": 3.07, "rev-vdW-DF2": 2.67}, {"member": "K", "note": "It has no larger supercell.", "r²SCAN": 3.52, "HSE06": 3.9}, {"member": "Ca", "r²SCAN": 0.74, "HSE06": 0.98, "rev-vdW-DF2": 0.85}, {"member": "Sc", "note": "HSE06's value rests on elemental Sc, and a hybrid is poorly suited to a metal with partly filled d bands.", "r²SCAN": -0.3, "HSE06": -0.26, "rev-vdW-DF2": -0.05}, {"member": "Ti", "note": "The charge in mid-gap is 0 in r²SCAN, 0 in HSE06, +1 in rev-vdW-DF2. HSE06's value rests on elemental Ti, and a hybrid is poorly suited to a metal with partly filled d bands.", "r²SCAN": 0.82, "HSE06": 0.67, "rev-vdW-DF2": 1.06}, {"member": "V", "note": "HSE06's value rests on elemental V, and a hybrid is poorly suited to a metal with partly filled d bands.", "r²SCAN": 1.09, "HSE06": 0.61, "rev-vdW-DF2": 1.61}, {"member": "Cr", "note": "The charge in mid-gap is 0 in r²SCAN, −1 in HSE06, 0 in rev-vdW-DF2. HSE06's value rests on elemental Cr, and a hybrid is poorly suited to a magnetic metal.", "r²SCAN": 1.89, "HSE06": 1.81, "rev-vdW-DF2": 2.13}, {"member": "Mn", "note": "HSE06's value rests on elemental Mn, and a hybrid is poorly suited to a magnetic metal.", "r²SCAN": 0.82, "HSE06": 0.35, "rev-vdW-DF2": 1.49}, {"member": "Fe", "note": "HSE06's value rests on elemental Fe, and a hybrid is poorly suited to a magnetic metal.", "r²SCAN": 1.93, "HSE06": 1.32, "rev-vdW-DF2": 2.13}, {"member": "Co", "note": "HSE06's value rests on elemental Co, and a hybrid is poorly suited to a magnetic metal.", "r²SCAN": 1.62, "HSE06": 0.93, "rev-vdW-DF2": 1.87}, {"member": "Ni", "note": "HSE06's value rests on elemental Ni, and a hybrid is poorly suited to a magnetic metal.", "r²SCAN": 1.84, "HSE06": 1.46, "rev-vdW-DF2": 1.76}, {"member": "Cu", "r²SCAN": 2.01, "HSE06": 2.02, "rev-vdW-DF2": 1.74}, {"member": "Zn", "r²SCAN": 0.65, "HSE06": 0.7, "rev-vdW-DF2": 0.62}, {"member": "Ge", "r²SCAN": 1.46, "HSE06": 1.38, "rev-vdW-DF2": 1.29}, {"member": "Sr", "r²SCAN": 1.52, "HSE06": 1.72, "rev-vdW-DF2": 1.4}, {"member": "Y", "note": "HSE06's value rests on elemental Y, and a hybrid is poorly suited to a metal with partly filled d bands.", "r²SCAN": -0.01, "HSE06": 0.07, "rev-vdW-DF2": 0.3}, {"member": "Zr", "note": "HSE06's value rests on elemental Zr, and a hybrid is poorly suited to a metal with partly filled d bands.", "r²SCAN": 0.84, "HSE06": 0.96, "rev-vdW-DF2": 1.1}, {"member": "Nb", "note": "HSE06's value rests on elemental Nb, and a hybrid is poorly suited to a metal with partly filled d bands.", "r²SCAN": 2.02, "HSE06": 2.06, "rev-vdW-DF2": 2.47}, {"member": "Mo", "note": "HSE06's value rests on elemental Mo, and a hybrid is poorly suited to a metal with partly filled d bands.", "r²SCAN": 2.92, "HSE06": 3.04, "rev-vdW-DF2": 3.21}, {"member": "Ru", "note": "The charge in mid-gap is 0 in r²SCAN, 0 in HSE06, +1 in rev-vdW-DF2. HSE06's value rests on elemental Ru, and a hybrid is poorly suited to a metal with partly filled d bands.", "r²SCAN": 2.61, "HSE06": 2.45, "rev-vdW-DF2": 2.59}, {"member": "Rh", "note": "The charge in mid-gap is −1 in r²SCAN, −1 in HSE06, 0 in rev-vdW-DF2. HSE06's value rests on elemental Rh, and a hybrid is poorly suited to a metal with partly filled d bands.", "r²SCAN": 2.3, "HSE06": 2.0, "rev-vdW-DF2": 2.11}, {"member": "Pd", "note": "The charge in mid-gap is −1 in r²SCAN, −1 in HSE06, 0 in rev-vdW-DF2. HSE06's value rests on elemental Pd, and a hybrid is poorly suited to a metal with partly filled d bands.", "r²SCAN": 2.37, "HSE06": 2.24, "rev-vdW-DF2": 2.09}, {"member": "Ag", "r²SCAN": 2.55, "HSE06": 2.67}, {"member": "Cd", "r²SCAN": 1.24, "HSE06": 1.34, "rev-vdW-DF2": 1.31}, {"member": "In", "r²SCAN": 0.64, "HSE06": 0.73, "rev-vdW-DF2": 0.86}, {"member": "Sn", "r²SCAN": 1.34, "HSE06": 1.31, "rev-vdW-DF2": 1.29}, {"member": "Sb", "note": "The charge in mid-gap is +1 in r²SCAN, +2 in HSE06, +1 in rev-vdW-DF2.", "r²SCAN": 2.88, "HSE06": 2.79, "rev-vdW-DF2": 2.72}, {"member": "Ba", "note": "The charge in mid-gap is 0 in r²SCAN, −1 in HSE06.", "r²SCAN": 2.05, "HSE06": 2.29}, {"member": "La", "note": "HSE06's value rests on elemental La, and a hybrid is poorly suited to a metal with partly filled d bands.", "r²SCAN": 0.57, "HSE06": 0.67, "rev-vdW-DF2": 0.72}, {"member": "Ce", "note": "HSE06's value rests on elemental Ce, and a hybrid is poorly suited to a metal with partly filled d bands.", "r²SCAN": 0.6, "HSE06": -0.11, "rev-vdW-DF2": 1.04}, {"member": "Gd", "note": "The 4f electrons of Gd are held in the core, in the metal too, which may move all these values alike by some tenths of an eV. Its 4f electrons are held in the core.", "r²SCAN": 0.12, "HSE06": 0.22, "rev-vdW-DF2": 0.47}, {"member": "Er", "note": "The 4f electrons of Er are held in the core, in the metal too, which may move all these values alike by some tenths of an eV. Its 4f electrons are held in the core.", "r²SCAN": -0.04, "HSE06": 0.07, "rev-vdW-DF2": 0.34}, {"member": "Hf", "note": "HSE06's value rests on elemental Hf, and a hybrid is poorly suited to a metal with partly filled d bands.", "r²SCAN": 0.94, "HSE06": 1.04, "rev-vdW-DF2": 1.18}, {"member": "Ta", "note": "The charge in mid-gap is 0 in r²SCAN, 0 in HSE06, +1 in rev-vdW-DF2. HSE06's value rests on elemental Ta, and a hybrid is poorly suited to a metal with partly filled d bands.", "r²SCAN": 2.61, "HSE06": 2.7, "rev-vdW-DF2": 2.96}, {"member": "W", "note": "HSE06's value rests on elemental W, and a hybrid is poorly suited to a metal with partly filled d bands.", "r²SCAN": 3.71, "HSE06": 3.89, "rev-vdW-DF2": 3.87}, {"member": "Re", "note": "HSE06's value rests on elemental Re, and a hybrid is poorly suited to a metal with partly filled d bands.", "r²SCAN": 3.45, "HSE06": 3.51, "rev-vdW-DF2": 3.5}, {"member": "Ir", "note": "HSE06's value rests on elemental Ir, and a hybrid is poorly suited to a metal with partly filled d bands.", "r²SCAN": 2.79, "HSE06": 2.75, "rev-vdW-DF2": 2.6}, {"member": "Pt", "note": "HSE06's value rests on elemental Pt, and a hybrid is poorly suited to a metal with partly filled d bands.", "r²SCAN": 2.28, "HSE06": 2.27, "rev-vdW-DF2": 2.07}, {"member": "Au", "r²SCAN": 2.48, "HSE06": 2.59, "rev-vdW-DF2": 2.32}, {"member": "Pb", "r²SCAN": 2.0, "HSE06": 2.05, "rev-vdW-DF2": 2.1}, {"member": "Bi", "r²SCAN": 2.92, "HSE06": 2.98, "rev-vdW-DF2": 2.81}], "agreement": {"margin": 0.1, "all methods": {"on_each_member's_sign": {"agree": 44, "disagree": 1, "too_close_to_tell": 3}, "on_each_pair's_order": {"agree": 950, "disagree": 69, "too_close_to_tell": 109}}, "HSE06 against r²SCAN": {"on_each_member's_sign": {"agree": 45, "disagree": 1, "too_close_to_tell": 2}, "on_each_pair's_order": {"agree": 1008, "disagree": 25, "too_close_to_tell": 95}, "mean_difference": -0.0217, "mean_absolute_difference_as_percent_of_the_mean_size": 9.5, "mean_absolute_difference_in_changes_between_members_as_percent_of_their_mean_size": 19.3}, "rev-vdW-DF2 against r²SCAN": {"on_each_member's_sign": {"agree": 42, "disagree": 0, "too_close_to_tell": 3}, "on_each_pair's_order": {"agree": 874, "disagree": 31, "too_close_to_tell": 85}, "mean_difference": 0.0518, "mean_absolute_difference_as_percent_of_the_mean_size": 13.6, "mean_absolute_difference_in_changes_between_members_as_percent_of_their_mean_size": 24.6}}}, {"quantity": "its charge with the Fermi level in mid-gap", "methods_and_checks": ["Each member is one guest atom in a supercell at one k-point, corrected for the cell's size, and usually by a larger cell in r²SCAN, which in narrow gaps has four. With VASP its structures were searched for in PBEsol and relaxed in r²SCAN, with rVV10 where that is named. The hybrids HSE06 and DD-RSH-CAM, in our DFT code, start mainly from those and from each other's, and r²SCAN's levels are set against HSE06's band edges, so the three aren't independent. Spin–orbit coupling is left out. Where an element has several sites, members may be on different ones. A value that isn't settled is left out, and the members' own records have further doubts. On 104 measured levels r²SCAN was 14% of the gap off on average, which passed our mark. It missed on 3d metals on a site and in Ge. On 105 measured levels HSE06 was 13% of the gap off on average, which passed our mark. It missed on 3d metals on a site, on interstitials and in Ge. On 98 measured levels DD-RSH-CAM was 16% of the gap off on average, which passed our mark. It missed on 3d metals on a site, on interstitials, in Ge, on single acceptors, on interstitial hydrogen and on 3d metals. The tests of the method as it's run here weren't blind: the calculation, and our rules for which values count, were refined after results on those cases had been seen, though nothing was fitted to them. In earlier blind tests against measurement, all three passed our mark on hydrogen and missed it on single donors, and r²SCAN passed it on 3d metals and missed it on single acceptors. In the tallies, a charge of 0 or two equal charges count as too close to tell."], "members": [{"member": "Li", "r²SCAN": -2.0, "HSE06": -2.0, "DD-RSH-CAM": -2.0}, {"member": "Be", "r²SCAN": -1.0, "HSE06": -1.0, "DD-RSH-CAM": -1.0}, {"member": "B", "r²SCAN": 0.0, "HSE06": 0.0, "DD-RSH-CAM": 0.0}, {"member": "C", "r²SCAN": 1.0, "HSE06": 1.0, "DD-RSH-CAM": 1.0}, {"member": "Na", "r²SCAN": -2.0, "HSE06": -2.0, "DD-RSH-CAM": -2.0}, {"member": "Mg", "r²SCAN": -1.0, "HSE06": -1.0, "DD-RSH-CAM": -1.0}, {"member": "Si", "r²SCAN": 1.0, "HSE06": 1.0, "DD-RSH-CAM": 1.0}, {"member": "P", "r²SCAN": 1.0, "HSE06": 1.0, "DD-RSH-CAM": 1.0}, {"member": "K", "note": "It has no larger supercell.", "r²SCAN": -1.0, "HSE06": -1.0, "DD-RSH-CAM": -1.0}, {"member": "Ca", "r²SCAN": -1.0, "HSE06": -1.0}, {"member": "Sc", "r²SCAN": 0.0, "HSE06": 0.0, "DD-RSH-CAM": 0.0}, {"member": "Ti", "r²SCAN": 0.0, "HSE06": 0.0, "DD-RSH-CAM": 0.0}, {"member": "V", "r²SCAN": 0.0, "HSE06": 0.0, "DD-RSH-CAM": 0.0}, {"member": "Cr", "r²SCAN": 0.0, "HSE06": -1.0}, {"member": "Mn", "r²SCAN": -1.0, "HSE06": -1.0, "DD-RSH-CAM": -1.0}, {"member": "Fe", "r²SCAN": -1.0, "HSE06": -1.0, "DD-RSH-CAM": -1.0}, {"member": "Co", "r²SCAN": -1.0, "HSE06": -1.0}, {"member": "Ni", "r²SCAN": -1.0, "HSE06": -1.0}, {"member": "Cu", "r²SCAN": -2.0, "HSE06": -2.0}, {"member": "Zn", "r²SCAN": -1.0, "HSE06": -1.0, "DD-RSH-CAM": -1.0}, {"member": "Ge", "r²SCAN": 1.0, "HSE06": 1.0, "DD-RSH-CAM": 1.0}, {"member": "Sr", "r²SCAN": -1.0, "HSE06": -1.0, "DD-RSH-CAM": -1.0}, {"member": "Y", "r²SCAN": 0.0, "HSE06": 0.0, "DD-RSH-CAM": 0.0}, {"member": "Zr", "r²SCAN": 1.0, "HSE06": 1.0, "DD-RSH-CAM": 1.0}, {"member": "Nb", "r²SCAN": 0.0, "HSE06": 0.0, "DD-RSH-CAM": 0.0}, {"member": "Mo", "r²SCAN": 1.0, "HSE06": 1.0, "DD-RSH-CAM": 1.0}, {"member": "Ru", "r²SCAN": 0.0, "HSE06": 0.0, "DD-RSH-CAM": 0.0}, {"member": "Rh", "r²SCAN": -1.0, "HSE06": -1.0, "DD-RSH-CAM": -1.0}, {"member": "Pd", "r²SCAN": -1.0, "HSE06": -1.0, "DD-RSH-CAM": -1.0}, {"member": "Ag", "r²SCAN": -1.0, "HSE06": -1.0}, {"member": "Cd", "r²SCAN": -1.0, "HSE06": -1.0, "DD-RSH-CAM": -1.0}, {"member": "In", "r²SCAN": 0.0, "HSE06": 0.0, "DD-RSH-CAM": 0.0}, {"member": "Sn", "r²SCAN": 1.0, "HSE06": 1.0, "DD-RSH-CAM": 1.0}, {"member": "Sb", "r²SCAN": 1.0, "HSE06": 2.0, "DD-RSH-CAM": 2.0}, {"member": "Ba", "r²SCAN": 0.0, "HSE06": -1.0, "DD-RSH-CAM": -1.0}, {"member": "La", "r²SCAN": 0.0, "HSE06": 0.0, "DD-RSH-CAM": 0.0}, {"member": "Ce", "r²SCAN": 0.0, "HSE06": 0.0, "DD-RSH-CAM": 0.0}, {"member": "Gd", "note": "Its 4f electrons are held in the core.", "r²SCAN": 0.0, "HSE06": 0.0, "DD-RSH-CAM": 0.0}, {"member": "Er", "note": "Its 4f electrons are held in the core.", "r²SCAN": 0.0, "HSE06": 0.0, "DD-RSH-CAM": 0.0}, {"member": "Hf", "r²SCAN": 1.0, "HSE06": 1.0, "DD-RSH-CAM": 1.0}, {"member": "Ta", "r²SCAN": 0.0, "HSE06": 0.0, "DD-RSH-CAM": 0.0}, {"member": "W", "r²SCAN": 1.0, "HSE06": 1.0, "DD-RSH-CAM": 1.0}, {"member": "Re", "r²SCAN": 0.0, "HSE06": 0.0, "DD-RSH-CAM": 0.0}, {"member": "Ir", "r²SCAN": 0.0, "HSE06": 0.0, "DD-RSH-CAM": 0.0}, {"member": "Pt", "r²SCAN": 0.0, "HSE06": 0.0, "DD-RSH-CAM": -1.0}, {"member": "Au", "r²SCAN": -1.0, "HSE06": -1.0}, {"member": "Pb", "r²SCAN": 1.0, "HSE06": 1.0, "DD-RSH-CAM": 1.0}, {"member": "Bi", "r²SCAN": 1.0, "HSE06": 1.0, "DD-RSH-CAM": 1.0}], "agreement": {"all methods": {"on_each_member's_sign": {"agree": 30, "disagree": 0, "too_close_to_tell": 18}, "on_each_pair's_order": {"agree": 761, "disagree": 0, "too_close_to_tell": 367}}, "HSE06 against r²SCAN": {"on_each_member's_sign": {"agree": 30, "disagree": 0, "too_close_to_tell": 18}, "on_each_pair's_order": {"agree": 771, "disagree": 0, "too_close_to_tell": 357}, "mean_difference": -0.0208, "mean_absolute_difference_as_percent_of_the_mean_size": 9.1, "mean_absolute_difference_in_changes_between_members_as_percent_of_their_mean_size": 12.6}, "DD-RSH-CAM against r²SCAN": {"on_each_member's_sign": {"agree": 24, "disagree": 0, "too_close_to_tell": 17}, "on_each_pair's_order": {"agree": 552, "disagree": 0, "too_close_to_tell": 268}, "mean_difference": -0.0244, "mean_absolute_difference_as_percent_of_the_mean_size": 11.5, "mean_absolute_difference_in_changes_between_members_as_percent_of_their_mean_size": 15.2}}}, {"quantity": "the distance from the guest to its nearest atom at that charge, in Å", "methods_and_checks": ["It is VASP's, in the first supercell, after a search in PBEsol, and wasn't checked against measurement. Each functional relaxes from the last one's structure, and stops once it's predicted to gain under 8 meV more (16 in r²SCAN, after its first step), so distances may be a few hundredths of an Å off its own minimum, or still the last one's."], "members": [{"member": "Li", "r²SCAN": 2.4}, {"member": "Be", "r²SCAN": 2.28}, {"member": "B", "r²SCAN": 2.16}, {"member": "C", "r²SCAN": 2.11}, {"member": "Na", "r²SCAN": 2.57}, {"member": "Mg", "r²SCAN": 2.52}, {"member": "Si", "r²SCAN": 2.4}, {"member": "P", "r²SCAN": 2.41}, {"member": "K", "note": "It has no larger supercell.", "r²SCAN": 2.8}, {"member": "Ca", "r²SCAN": 2.69}, {"member": "Sc", "r²SCAN": 2.59}, {"member": "Ti", "r²SCAN": 2.51}, {"member": "V", "r²SCAN": 2.46}, {"member": "Cr", "r²SCAN": 2.45}, {"member": "Mn", "r²SCAN": 2.48}, {"member": "Fe", "r²SCAN": 2.41}, {"member": "Co", "r²SCAN": 2.36}, {"member": "Ni", "r²SCAN": 2.33}, {"member": "Cu", "r²SCAN": 2.33}, {"member": "Zn", "r²SCAN": 2.42}, {"member": "Ge", "r²SCAN": 2.46}, {"member": "Sr", "r²SCAN": 2.85}, {"member": "Y", "r²SCAN": 2.68}, {"member": "Zr", "r²SCAN": 2.6}, {"member": "Nb", "r²SCAN": 2.54}, {"member": "Mo", "r²SCAN": 2.48}, {"member": "Ru", "r²SCAN": 2.38}, {"member": "Rh", "r²SCAN": 2.42}, {"member": "Pd", "r²SCAN": 2.44}, {"member": "Ag", "r²SCAN": 2.51}, {"member": "Cd", "r²SCAN": 2.55}, {"member": "In", "r²SCAN": 2.59}, {"member": "Sn", "r²SCAN": 2.59}, {"member": "Sb", "r²SCAN": 2.66}, {"member": "Ba", "r²SCAN": 2.9}, {"member": "La", "r²SCAN": 2.76}, {"member": "Ce", "r²SCAN": 2.74}, {"member": "Gd", "note": "Its 4f electrons are held in the core.", "r²SCAN": 2.7}, {"member": "Er", "note": "Its 4f electrons are held in the core.", "r²SCAN": 2.67}, {"member": "Hf", "r²SCAN": 2.56}, {"member": "Ta", "r²SCAN": 2.52}, {"member": "W", "r²SCAN": 2.46}, {"member": "Re", "r²SCAN": 2.4}, {"member": "Ir", "r²SCAN": 2.38}, {"member": "Pt", "r²SCAN": 2.41}, {"member": "Au", "r²SCAN": 2.48}, {"member": "Pb", "r²SCAN": 2.67}, {"member": "Bi", "r²SCAN": 2.74}]}]}